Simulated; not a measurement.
{"material": "Pbcn W₂C(101) on C2/m CuNbO₃(110)", "family": "metals on semiconductors and insulators", "design": {"substrate": "CuNbO3", "film": "W2C", "fit": 1}, "method": "One abrupt interface between two stoichiometric slabs in vacuum, at 0 K, with the film strained to the substrate. Indices are on the axes of each space group's standard setting. Each crystal was relaxed beforehand in r²SCAN+rVV10 in VASP. The learned potential PET-MAD ranked its faces and endings, and with D3 chose the arrangement, and but for magnetic metals and some other magnets set the film's thinning and inner displacements and each slab's far face, which DFT holds as they are. r²SCAN+rVV10 in our DFT code (PAW, 480 eV, dipole correction) relaxed up to 6 Å on each side of the interface, and the same atoms of each slab alone, for up to three pairs of endings. The values are those of the pair with the highest work of separation less the cost of its two cuts, which is the potential's less what the bare slabs gain in DFT. Band edges are those of the unstrained bulk crystals in HSE06, plus any spin–orbit shift from r²SCAN in VASP, lined up by the atoms' potentials in each slab's middle, and followed to the interface along any field there.", "check_against_measurements": {"summary": "The barriers were compared with published measurements on 249 pairs, whatever face was measured and with a pair's two barriers related by its measured gap, and were 0.45 eV off for electrons and 0.53 for holes (root mean square), with the largest misses on wide gaps. Their differences between two substrates under one metal beat predicting none, though for electrons only narrowly without the gaps of over 5 eV, but those between two metals on one substrate didn't: they were 0.44 eV off against 0.38, though 70% of those measured at 0.2 eV or more had the right sign. The works were compared with those of 62 pairs, mostly from liquid drops on ceramics or glass and then raised by 28% (the median by which the solid metals' calculated surface energies exceed their liquids' measured surface tensions), and were 0.76 J/m² too high on average, most of all on nitrides, SiC and diamond, and their differences were worse than predicting none (1.04 against 0.54 J/m²). The dipole is unchecked. Where two metals' barriers were calculated to differ by 0.65 eV or more, the measured difference was typically a third of that, so a ranking of metals is the calculation's, and may not hold in real contacts. The 25 electron barriers that were calculated at 0.6 eV or less, with 1.5 eV or more for holes, were 0.5 eV too low on average. About a fifth of the library was added after this comparison: most of its magnets, ordered alloys and semimetals, every crystal of over 24 atoms, and those with Pr, Nd or a noble gas. Eleven electron barriers with those metals, seven of them Cr's, were then 0.77 eV off, or 0.43 without Cr on BN, which was 2.2 eV too low. Three more were stopped unfinished.", "properties": {"electron barrier": {"bar": "missed, with an error in a change of substrate of 0.63 eV, against a bar of 0.40 and 1.31 for predicting no change", "least_change_taken_as_resolved": "0.65 eV"}, "hole barrier": {"bar": "missed, with an error in a change of substrate of 0.80 eV, against a bar of 0.40 and 1.71 for predicting no change", "least_change_taken_as_resolved": "0.8 eV"}}, "failed": {"a barrier's change between two metals on one substrate": "an error of 0.44 eV, against a bar of 0.40 and 0.38 for predicting no change", "work of separation": "an error in a change of 1.04 J/m², against a bar of 0.45 and 0.54 for predicting no change"}}, "known_limit": "Against measurements of liquid metals on crystals with a gap, this method's works of separation did worse than predicting no change. They are those of ideal, clean faces, and can be many times the measured ones, above all on diamond, SiC and nitrides.", "warnings": ["Nothing tests how far the two crystals would react in time, or whether this interface could be grown. Other faces, endings or oxygen contents can give very different values."], "caution": "Some of these results are doubtful; see the notes after them.", "substrate": {"formula": "CuNbO3", "space_group": "C2/m", "lattice_lengths_A": [9.458, 8.445, 6.685], "face": "(110)", "cells_in_the_ending": 1, "outer_planes_before_relaxing": "O, CuO at 0.5 Å, CuNbO at 0.9 Å, NbO at 1.2 Å", "on_the_relaxed_bare_face": "each element's outermost atom lies at a depth of 0.0 Å for O, 0.4 Å for Cu and 0.8 Å for Nb", "hse06_gap_eV": 2.24, "r2scan_rvv10_gap_without_spin_orbit_coupling_eV": 1.28, "spin_orbit_coupling_included": true, "bare_ionisation_energy_eV": 6.62, "bare_electron_affinity_eV": 4.38}, "film": {"formula": "W2C", "space_group": "Pbcn", "lattice_lengths_A": [4.705, 6.063, 5.194], "face": "(101)", "cells_in_the_ending": 1, "outer_planes_before_relaxing": "W, W₂ at 1.2 Å, WC₂ at 1.5 Å, W at 1.7 Å (the cut goes through a plane of W₂, and leaves it partly filled, with W)", "on_the_relaxed_bare_face": "each element's outermost atom lies at a depth of 0.0 Å for W and 0.6 Å for C", "note": "The lattice lengths are the unstrained crystal's, and the bare levels the strained film's.", "bare_work_function_eV": 4.29}, "fit": "1 cell of W₂C(101) on 1 of CuNbO₃(110), with [010] along [1-10], in 42.4 Å² and 122 atoms; the film is strained by +4.8% and −4.8% in the plane and +0.1% along its normal", "values": {"electron_barrier_eV": 0.79, "hole_barrier_eV": 1.45, "work_of_separation_J_per_m2": 2.81, "shortest_distance_across_A": 1.93, "interface_dipole_eV": -0.88}, "standard_errors": {}, "definitions": {"electron_barrier_eV": "The substrate's conduction edge less the Fermi level.", "hole_barrier_eV": "The Fermi level less the substrate's valence edge.", "work_of_separation_J_per_m2": "The energy to part the interface into two relaxed slabs, with the film still strained.", "shortest_distance_across_A": "The shortest distance between an atom of the substrate and one of the film.", "interface_dipole_eV": "How far joining raises the film's levels against the substrate's, from where a common vacuum level puts them."}, "search": ["the learned potential PET-MAD, with D3's dispersion, relaxed 96 placings of 6 pairs of endings, and has a work of separation of 2.78 J/m² for this one", "CuNbO₃ ends, before relaxing and in one cell of its face, in O, CuO at 0.5 Å, CuNbO at 0.9 Å, NbO at 1.2 Å", "W₂C ends, before relaxing and in one cell of its face, in W, W₂ at 1.2 Å, WC₂ at 1.5 Å, W at 1.7 Å (the cut goes through a plane of W₂, and leaves it partly filled, with W)"], "other_endings": ["in the same DFT with W₂C ending in W₂, WC₂ at 0.4 Å, W at 0.6 Å, W₂ at 1.8 Å, which ranks 0.38 J/m² behind: electron barrier 0.55 eV, hole barrier 1.69 eV, dipole −0.46 eV and work of separation 2.33 J/m², with a bare work function of 4.47 eV for W₂C and C–Cu nearest across (its joined cell's furthest atom, of Cu, moved 1.61 Å; less sure, for a field in a slab, states deep in a bare slab's gap, a rearranged joined cell and the start of a reaction or of mixing)", "in the same DFT with CuNbO₃ ending in O, O at 0.9 Å, CuNbO at 1.4 Å, NbO at 1.7 Å and W₂C ending in W₂, WC₂ at 0.4 Å, W at 0.6 Å, W₂ at 1.8 Å, which ranks 0.44 J/m² behind: electron barrier 0.86 eV, hole barrier 1.38 eV, dipole −1.20 eV and work of separation 2.23 J/m², with a bare ionisation energy of 7.05 eV for CuNbO₃, a bare work function of 4.47 eV for W₂C and W–O nearest across (its joined cell's furthest atom, of O, moved 1.05 Å; less sure, for the start of a reaction or of mixing)"], "bonding": "shortest distance across 1.93 Å (W–O, the film's atom first); contacts within 1.17 times their covalent radii and 0.7 Å of both atoms' shortest: W–O 9.4 per nm² at 1.93–2.03 Å, C–Cu 2.4 per nm² at 2.15 Å, C–Nb 2.4 per nm² at 2.45 Å, W–Cu 7.1 per nm² at 2.55–2.75 Å, W–Nb 2.4 per nm² at 3.10 Å", "structure": {"cell_A": [[6.34, 0.0, 0.0], [0.178, 6.682, 0.0], [0.0, 0.0, 50.4]], "symbols": "O O Cu Nb O Cu Nb O O O O O O Nb Cu O Nb Cu O O O O Cu Nb O Cu Nb O O O O O O Nb Cu O Nb Cu O O O O Cu Nb O Cu Nb O O O O O O Nb Cu O Nb Cu O O O O Cu Nb O Cu Nb O O O O O O Nb Cu O Nb Cu O O W C C W W W W C C W W W W C C W W W W C C W W W W C C W W W W C C W W W W C C W W W", "substrate_atoms": 80, "positions_from_the_learned_potential_A": [[2.15, 4.81, 6.78], [4.49, 3.45, 7.22], [2.86, 6.42, 7.21], [2.48, 3.26, 7.68], [0.74, 2.47, 7.44], [5.19, 5.12, 7.32], [5.35, 1.79, 7.96], [3.36, 1.39, 7.63], [5.73, 0.06, 7.57], [2.53, 3.65, 9.48], [5.35, 2.05, 9.83], [1.98, 6.18, 10.79], [4.55, 4.63, 11.14], [2.53, 4.52, 11.23], [2.63, 0.95, 11.44], [0.78, 3.62, 11.52], [5.43, 2.86, 11.56], [5.24, 6.21, 11.84], [3.38, 2.52, 12.0], [5.88, 1.11, 12.41], [2.69, 4.68, 13.24], [5.2, 3.28, 13.63], [3.49, 6.26, 13.81], [3.15, 2.92, 14.1], [1.44, 2.17, 14.14], [5.91, 4.86, 14.22], [6.04, 1.32, 14.43], [4.01, 1.16, 14.5], [0.35, 6.34, 14.89], [3.31, 3.71, 15.77], [5.97, 2.22, 16.17], [2.77, 6.28, 17.05], [5.27, 4.78, 17.44], [3.24, 4.61, 17.51], [3.38, 1.07, 17.72], [1.5, 3.76, 17.81], [6.14, 3.01, 17.85], [5.97, 6.36, 18.14], [4.08, 2.65, 18.31], [0.25, 1.26, 18.71], [3.4, 4.83, 19.53], [5.91, 3.43, 19.93], [4.21, 6.41, 20.11], [3.86, 3.07, 20.39], [2.16, 2.32, 20.44], [0.28, 5.01, 20.52], [0.42, 1.47, 20.73], [4.72, 1.31, 20.8], [1.07, 6.48, 21.19], [4.03, 3.86, 22.07], [0.34, 2.37, 22.47], [3.48, 6.43, 23.35], [5.99, 4.93, 23.74], [3.95, 4.76, 23.81], [4.09, 1.22, 24.02], [2.22, 3.91, 24.1], [0.51, 3.16, 24.15], [0.34, 6.51, 24.43], [4.8, 2.8, 24.61], [0.97, 1.41, 25.0], [4.12, 4.98, 25.83], [0.31, 3.57, 26.25], [4.91, 6.59, 26.29], [4.67, 3.35, 26.79], [2.95, 2.52, 26.83], [1.08, 5.14, 26.8], [1.27, 1.62, 27.01], [5.45, 1.43, 27.12], [1.92, 6.61, 27.39], [4.86, 4.04, 28.46], [0.95, 2.37, 28.73], [4.29, 6.33, 30.03], [0.23, 4.98, 30.33], [4.52, 4.38, 30.52], [4.85, 0.62, 28.68], [2.8, 3.92, 29.93], [1.08, 3.27, 30.37], [0.82, 6.34, 31.71], [5.45, 2.56, 30.7], [2.03, 1.34, 30.95], [5.17, 0.64, 43.39], [3.89, 5.92, 43.62], [5.39, 2.61, 43.45], [5.31, 4.53, 42.99], [2.39, 4.77, 42.91], [3.64, 2.59, 42.02], [0.58, 2.49, 41.94], [2.11, 1.15, 41.79], [0.61, 4.51, 41.69], [0.63, 6.54, 41.45], [3.8, 6.49, 41.44], [2.16, 4.37, 40.23], [5.36, 4.33, 40.23], [3.73, 2.98, 39.97], [5.43, 6.34, 39.94], [5.35, 1.67, 39.64], [2.15, 1.61, 39.63], [3.85, 6.23, 38.51], [0.67, 6.17, 38.5], [2.27, 4.84, 38.19], [0.55, 1.5, 38.2], [0.61, 3.52, 37.9], [3.79, 3.44, 37.9], [2.12, 1.38, 36.75], [5.32, 1.34, 36.74], [3.85, 6.68, 36.49], [5.37, 3.35, 36.47], [5.46, 5.36, 36.16], [2.24, 5.31, 36.13], [3.82, 3.23, 35.01], [0.57, 3.18, 34.98], [2.16, 1.86, 34.75], [0.7, 5.19, 34.65], [0.47, 0.52, 34.34], [3.74, 0.49, 34.47], [2.43, 5.07, 33.3], [5.31, 5.01, 33.37], [3.78, 3.63, 32.79], [5.29, 0.3, 32.8], [5.39, 2.33, 32.7], [2.17, 2.32, 32.76], [3.45, 0.2, 31.76]], "relaxed_positions_A": [[2.15, 4.81, 6.78], [4.49, 3.45, 7.22], [2.86, 6.42, 7.21], [2.48, 3.26, 7.68], [0.74, 2.47, 7.44], [5.19, 5.12, 7.32], [5.35, 1.79, 7.96], [3.36, 1.39, 7.63], [5.73, 0.06, 7.57], [2.53, 3.65, 9.48], [5.35, 2.05, 9.83], [1.98, 6.18, 10.79], [4.55, 4.63, 11.14], [2.53, 4.52, 11.23], [2.63, 0.95, 11.44], [0.78, 3.62, 11.52], [5.43, 2.86, 11.56], [5.24, 6.21, 11.84], [3.38, 2.52, 12.0], [5.88, 1.11, 12.41], [2.69, 4.68, 13.24], [5.2, 3.28, 13.63], [3.49, 6.26, 13.81], [3.15, 2.92, 14.1], [1.44, 2.17, 14.14], [5.91, 4.86, 14.22], [6.04, 1.32, 14.43], [4.01, 1.16, 14.5], [0.35, 6.34, 14.89], [3.31, 3.71, 15.77], [5.97, 2.22, 16.17], [2.77, 6.28, 17.05], [5.27, 4.78, 17.44], [3.24, 4.61, 17.51], [3.38, 1.07, 17.72], [1.5, 3.76, 17.81], [6.14, 3.01, 17.85], [5.97, 6.36, 18.14], [4.08, 2.65, 18.31], [0.25, 1.26, 18.71], [3.4, 4.83, 19.53], [5.91, 3.43, 19.93], [4.21, 6.41, 20.11], [3.86, 3.07, 20.39], [2.16, 2.32, 20.44], [0.28, 5.01, 20.52], [0.42, 1.47, 20.73], [4.72, 1.31, 20.8], [1.07, 6.48, 21.19], [4.03, 3.86, 22.07], [0.34, 2.37, 22.47], [3.48, 6.43, 23.35], [5.99, 4.93, 23.74], [3.95, 4.76, 23.81], [4.09, 1.22, 24.02], [2.22, 3.91, 24.1], [0.51, 3.16, 24.15], [0.34, 6.51, 24.43], [4.8, 2.8, 24.61], [0.97, 1.41, 25.0], [4.12, 4.98, 25.83], [0.32, 3.58, 26.25], [4.91, 6.59, 26.26], [4.67, 3.36, 26.81], [2.94, 2.55, 26.86], [1.09, 5.15, 26.78], [1.27, 1.64, 27.03], [5.43, 1.44, 27.08], [1.94, 6.62, 27.34], [4.86, 4.05, 28.47], [0.89, 2.26, 28.77], [4.33, 6.35, 30.0], [0.18, 4.97, 30.38], [4.4, 4.4, 30.53], [4.85, 0.62, 28.64], [2.7, 4.06, 29.8], [1.05, 3.28, 30.38], [0.8, 6.25, 31.74], [5.41, 2.64, 30.73], [2.19, 1.48, 30.93], [5.19, 0.67, 43.42], [3.91, 5.95, 43.64], [5.4, 2.64, 43.48], [5.33, 4.56, 43.02], [2.41, 4.8, 42.94], [3.65, 2.62, 42.05], [0.6, 2.52, 41.97], [2.12, 1.18, 41.81], [0.63, 4.54, 41.72], [0.65, 6.57, 41.47], [3.82, 6.52, 41.46], [2.18, 4.4, 40.26], [5.37, 4.36, 40.26], [3.74, 3.01, 40.0], [5.44, 6.37, 39.97], [5.36, 1.7, 39.67], [2.16, 1.64, 39.66], [3.86, 6.26, 38.54], [0.68, 6.2, 38.53], [2.28, 4.87, 38.22], [0.57, 1.53, 38.23], [0.62, 3.55, 37.93], [3.8, 3.47, 37.93], [2.14, 1.43, 36.76], [5.33, 1.36, 36.79], [3.86, 6.69, 36.5], [5.39, 3.38, 36.51], [5.5, 5.39, 36.2], [2.23, 5.33, 36.16], [3.86, 3.24, 35.0], [0.52, 3.18, 34.99], [2.18, 1.91, 34.76], [0.7, 5.17, 34.68], [0.56, 0.52, 34.32], [3.71, 0.47, 34.49], [2.47, 5.12, 33.31], [5.33, 5.04, 33.42], [3.82, 3.66, 32.78], [5.28, 0.33, 32.86], [5.42, 2.33, 32.72], [2.18, 2.36, 32.76], [3.49, 0.23, 31.73]], "largest_force_eV_per_A": 0.035}, "notes_on_the_results": {"warnings": ["The slab of CuNbO₃ carries a field, by which its levels are put 0.28 eV higher at the interface than in its middle. The values are less sure for that.", "Alone, the slab of CuNbO₃ has states deep in its gap, as a face that isn't fully reconstructed does. Its bare levels, the dipole and the work may therefore be far from a real surface's, and so may the line-up where the crystals hardly bond.", "The joined cell has rearranged, moving an atom of Cu in CuNbO₃ by 1.8 Å, and another search could end elsewhere.", "The crystals have begun to react or mix, and the values include that. These atoms have lost at least half of their shortest bonds to their own crystal, and are bonded to the other: 1 Cu of CuNbO₃ (from O to C) and 2 O of CuNbO₃ (from Cu to W)."]}, "run_times": ["structure search with the learned potential PET-MAD and D3 (122 atoms): 523 s on 16 vCPUs (AMD EPYC).", "r²SCAN+rVV10 potentials and edges of a bulk crystal in our DFT code (20 atoms): 20 s on 16 vCPUs (Intel Xeon).", "HSE06 band edges of a bulk crystal in our DFT code (20 atoms): 8 s on 60 vCPUs (AMD EPYC).", "r²SCAN+rVV10 relaxation of a slab in our DFT code, 7 runs (42 to 122 atoms): 112 to 1,632 s each on 16 vCPUs (AMD EPYC, Intel Xeon).", "r²SCAN+rVV10 single point of a slab in our DFT code, 7 runs (42 to 122 atoms): 65 to 501 s each on 16 vCPUs (AMD EPYC, Intel Xeon)."]}